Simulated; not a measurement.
{"series": "Pairs of La on a site of Hf with a defect on a site of Hf in polar Hf0.5Zr0.5O2 with its cations ordered, at the charge 0", "what_changes": "the partner", "about": "These values are gathered from the members' own records, and the series may have further members that aren't given here. A pair of members is compared in the methods that have both. The methods disagree on it if two put it in opposite orders, each by more than any stated margin, and it's otherwise too close to tell if one is within that margin. Signs are counted likewise. A percentage is null where the mean size is within the margin. Agreement between methods doesn't show that they're right.", "quantities": [{"quantity": "the relaxation volume, in Å³", "methods_and_checks": ["Plane-wave PAW DFT, from supercells' stresses, with each method on its own lattice. Against measurements, and as a share of their mean size, HSE06 missed the volumes of 12 dopants in Si, Ge, GaAs and diamond by 20% on average, the pressure shifts of 16 levels in Si, Ge, GaAs and InP by 19%, and the traceless dipoles of 6 defects in Si and diamond by 26%, with every clear sign right. Most of those levels' shifts are largely the band's own. No other host was checked, and so no oxide or nitride."], "members": [{"member": "Ta on a site of Hf", "HSE06": 10.7, "DD-r²SCAN": 10.7, "r²SCAN": 11.1}, {"member": "W on a site of Hf", "HSE06": 9.8, "DD-r²SCAN": 10.1, "r²SCAN": 10.6}, {"member": "Y on a site of Hf", "HSE06": 20.1, "DD-r²SCAN": 20.1, "r²SCAN": 20.5}], "agreement": {"margin": 0.7, "all methods": {"on_each_member's_sign": {"agree": 3, "disagree": 0}, "on_each_pair's_order": {"agree": 2, "disagree": 0, "too_close_to_tell": 1}}, "DD-r²SCAN against HSE06": {"on_each_member's_sign": {"agree": 3, "disagree": 0}, "on_each_pair's_order": {"agree": 2, "disagree": 0, "too_close_to_tell": 1}, "mean_difference": 0.1, "mean_absolute_difference_as_percent_of_the_mean_size": 0.7, "mean_absolute_difference_in_changes_between_members_as_percent_of_their_mean_size": 2.9}, "r²SCAN against HSE06": {"on_each_member's_sign": {"agree": 3, "disagree": 0}, "on_each_pair's_order": {"agree": 2, "disagree": 0, "too_close_to_tell": 1}, "mean_difference": 0.533, "mean_absolute_difference_as_percent_of_the_mean_size": 3.9, "mean_absolute_difference_in_changes_between_members_as_percent_of_their_mean_size": 3.9}}}]}